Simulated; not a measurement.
{"property": "XPS core-level shifts at a defect", "host": "zinc-blende GaSb", "formula": "GaSb", "space_group": "F-43m", "defect": "Ga on a site of Sb next to Ga on a site of Sb", "symbol": "Ga_Sb–Ga_Sb(-2)", "charge": -2, "method": "Every value is calculated by DFT, and not measured, in the plane-wave PAW program VASP 6.6.1. The cell has 216 sites, on a lattice from r²SCAN in our DFT code, with one mean-value k-point, a cutoff of 410 eV, a finer grid for the density than usual and the PAW files Ga_GW and Sb_d_GW. The start is the lowest state of this charge in an earlier search of many sites, shapes and spins, in r²SCAN and HSE06. Its relaxation is in the meta-GGA r²SCAN, as a closed shell. The warm-ups start from neutral atoms' density, which in a charged cell draws a harmless warning from VASP's mixer (BRMIX).", "no_result_in_r²SCAN": "A run crashed, or passed its limit of time or memory. So no shift is given, which doesn't show that the real defect lacks this charge.", "run_times": ["r²SCAN relaxation in VASP, with no result as it passed its time limit: 25,204 s on 16 vCPUs (Intel Xeon).", "r²SCAN relaxation of the perfect cell in VASP, with core levels (216 atoms): 5,455 s on 16 vCPUs (Intel Xeon)."]}